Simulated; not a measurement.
{"series": "Local modes of Si_Hf–O_i in polar orthorhombic HfO₂, by charge", "what_changes": "the charge", "about": "These values are gathered from the members' own records, and the series may have further members that aren't given here. A pair of members is compared in the methods that have both. The methods disagree on it if two put it in opposite orders, each by more than any stated margin, and it's otherwise too close to tell if one is within that margin. Signs are counted likewise. A percentage is null where the mean size is within the margin. Agreement between methods doesn't show that they're right.", "quantities": [{"quantity": "the harmonic wavenumber of the highest local vibrational mode of the defect's light atoms and their neighbours, in cm⁻¹", "methods_and_checks": ["Plane-wave PAW DFT in VASP, by finite displacements, in cells of 64 to 224 sites. Each method relaxes the defect itself, on one fixed lattice. A mode counts as local only outside the host's phonon bands, so a defect with none may still vibrate faster than one whose mode lies in a gap between them. Another method's value is for the mode that is highest in r²SCAN, though it may not be that method's own highest. It's r²SCAN's value times their ratio, which may be from a smaller cell or fewer k-points. A small v is a vacancy. For modes of heavier atoms, r²SCAN passed a check against 45 measured lines in semiconductors, with none in an oxide. It found no mode for one. Its harmonic values of the rest were 2.0% off on average and 9% at worst, and its changes between defects in one host were 8% off, with the right sign in 269 of the 270 that were over 3%. HSE06 was about 2% off, and PBEsol and RPBE 3 to 4% too low."], "members": [{"member": "-2", "note": "In r²SCAN it lies 9% above the host's phonon bands. The light atom with the largest share is O (53%), which is nearest to Si at 1.66 Å and Hf at 2.18 Å.", "r²SCAN": 858.0, "HSE06": 866.0, "PBEsol": 828.0, "RPBE": 834.0}, {"member": "0", "note": "In r²SCAN it lies 31% above the host's phonon bands. The light atom with the largest share is O (53%), which is nearest to O at 1.43 Å and Si at 1.73 Å. Its form may be metastable in r²SCAN.", "r²SCAN": 1027.0, "HSE06": 1120.0, "PBEsol": 1004.0, "RPBE": 984.0}, {"member": "+1", "note": "In r²SCAN it lies 39% above the host's phonon bands. The light atom with the largest share is O (50%), which is nearest to O at 1.34 Å and Si at 1.80 Å.", "r²SCAN": 1091.0, "HSE06": 1286.0, "PBEsol": 1058.0, "RPBE": 1033.0}, {"member": "+2", "note": "In r²SCAN it lies 21% above the host's phonon bands. The light atom with the largest share is O (54%), which is nearest to O at 1.46 Å and Si at 1.70 Å.", "r²SCAN": 949.0, "HSE06": 1044.0, "PBEsol": 927.0, "RPBE": 909.0}], "agreement": {"margin": 10.0, "all methods": {"on_each_member's_sign": {"agree": 4, "disagree": 0}, "on_each_pair's_order": {"agree": 6, "disagree": 0}}, "HSE06 against r²SCAN": {"on_each_member's_sign": {"agree": 4, "disagree": 0}, "on_each_pair's_order": {"agree": 6, "disagree": 0}, "mean_difference": 97.8, "mean_absolute_difference_as_percent_of_the_mean_size": 10.0, "mean_absolute_difference_in_changes_between_members_as_percent_of_their_mean_size": 72.5}, "PBEsol against r²SCAN": {"on_each_member's_sign": {"agree": 4, "disagree": 0}, "on_each_pair's_order": {"agree": 6, "disagree": 0}, "mean_difference": -27.0, "mean_absolute_difference_as_percent_of_the_mean_size": 2.8, "mean_absolute_difference_in_changes_between_members_as_percent_of_their_mean_size": 5.1}, "RPBE against r²SCAN": {"on_each_member's_sign": {"agree": 4, "disagree": 0}, "on_each_pair's_order": {"agree": 6, "disagree": 0}, "mean_difference": -41.2, "mean_absolute_difference_as_percent_of_the_mean_size": 4.2, "mean_absolute_difference_in_changes_between_members_as_percent_of_their_mean_size": 13.5}}}]}